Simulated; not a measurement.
{"formula": "Ag2RhGa", "space_group": "P4/mmm", "property": "plasma frequency and Fermi velocity", "method": {"name": "r²SCAN", "program": "Our DFT code and BoltzTraP2 26.3.1", "known_error": "In our tests on 28 metals, its plasma frequencies missed the measured ones by 13% in the median and were mostly too high, most of all in the magnets Fe and FeSn, at 1.7 and 2.6 times the measured."}, "notes": ["BoltzTraP2 interpolated the bands from 5031 irreducible k-points. The sums over the Fermi surface are at 300 K, without spin–orbit coupling. The plasma frequency is Drude's, unscreened. All electrons are taken to have one mean free path λ, which isn't calculated. Correlations that make electrons heavier are left out."], "structure": {"cell": {"a": 3.797, "c": 4.308}, "sites": [["Ag", "2e", 0, 0.5, 0.5], ["Rh", "1a", 0, 0, 0], ["Ga", "1c", 0.5, 0.5, 0]], "relaxed_in": "r²SCAN", "starting_structure": "a guess, made by putting other elements into a known structure and scaling its cell"}, "values": {"plasma_frequency_eV": 4.58, "rms_fermi_velocity_1e5_m_per_s": 7.77, "resistivity_times_mean_free_path_1e-16_ohm_m2": 19.3, "lowest_plasma_frequency_eV": 3.08, "highest_plasma_frequency_eV": 5.17, "resistivity_times_mean_free_path_along_best_axis_1e-16_ohm_m2": 15.9, "resistivity_times_mean_free_path_along_worst_axis_1e-16_ohm_m2": 34.4}, "ground_state": {"method": "r²SCAN", "program": "our DFT code", "energy_above_hull_meV_per_atom": 231, "magnetic_order": "none"}, "repeats": [{"of": "a sum over the Fermi surface", "report": ["Fermi surface at 300 K, on the structure that our DFT code relaxed, by BoltzTraP2 on VASP's bands in r²SCAN without spin–orbit coupling.", "The plasma frequency is 5.16 eV in the ab plane and 3.08 along c, with a root mean square of 4.57. The root-mean-square velocity is 7.77 × 10⁵ m/s. On its own k-mesh and at 300 K, this sum has 0.21 states per eV and atom at the Fermi level.", "With one mean free path for all electrons, the resistivity times that path is 15.9 × 10⁻¹⁶ Ω m² in the ab plane and 34.4 along c, with a harmonic mean of 19.4.", "Each run chooses its own uniform k-mesh, which here has 69,360 points, so part of any difference from another run may be the mesh's."], "run_times": {"this_calculation": ["BoltzTraP2, band interpolation and Boltzmann transport, 4 runs (4 atoms, 3 bands): from 9 s (120 irreducible k-points) to 35 s (1,859 irreducible k-points) on 4 vCPUs (AMD EPYC), summing to 65 s.", "BoltzTraP2, band interpolation and Boltzmann transport (4 atoms, 3 bands, 5,031 irreducible k-points): 1.9 min on 32 vCPUs (AMD EPYC)."]}}], "notes_on_the_results": {"notes": ["The plasma frequency is 5.17 eV in the ab plane and 3.08 along c, with a root mean square of 4.58. On their own k-mesh, these sums have 0.21 states per eV and atom at the Fermi level.", "The resistivity times λ is 15.9 × 10⁻¹⁶ Ω m² in the ab plane and 34.4 along c, with a harmonic mean of 19.3."]}, "run_times": {"this_property": ["Our DFT code, r²SCAN single point with band energies, 7 runs (4 atoms, 720 k-points): from 8 s (bands at 120 k-points) to 13 s (bands at 320 k-points) on 4 vCPUs (AMD EPYC), summing to 78 s.", "Our DFT code, r²SCAN single point with band energies, 4 runs (4 atoms, 720 k-points): from 9 s to 10 s (both of those: bands at 1,677 k-points) on 16 vCPUs (AMD EPYC), summing to 38 s.", "BoltzTraP2, band interpolation and Boltzmann transport, 4 runs (4 atoms, 3 bands): from 6 s (120 irreducible k-points) to 33 s (1,859 irreducible k-points) on 4 vCPUs (AMD EPYC), summing to 62 s.", "BoltzTraP2, band interpolation and Boltzmann transport (4 atoms, 3 bands, 5,031 irreducible k-points): 2.3 min on 32 vCPUs (AMD EPYC).", "Together these used 92 vCPU-minutes."]}}